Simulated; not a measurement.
{"material": "Fd-3m Ge(110) on I-4 BAsO₄(100)", "family": "junctions of semiconductors and insulators", "design": {"substrate": "BAsO4", "film": "Ge", "fit": 1}, "method": "One abrupt interface between two stoichiometric slabs in vacuum, at 0 K, with the film strained to the substrate. Indices are on the axes of each space group's standard setting. Each crystal was relaxed beforehand in r²SCAN+rVV10 in VASP. The learned potential PET-MAD ranked its faces and endings, and with D3 chose the arrangement, and but for magnetic metals and some other magnets set the film's thinning and inner displacements and each slab's far face, which DFT holds as they are. r²SCAN+rVV10 in our DFT code (PAW, 480 eV, dipole correction) relaxed up to 6 Å on each side of the interface, and the same atoms of each slab alone, for up to three pairs of endings. The values are those of the pair with the highest work of separation less the cost of its two cuts, which is the potential's less what the bare slabs gain in DFT. Band edges are those of the unstrained bulk crystals in HSE06, plus any spin–orbit shift from r²SCAN in VASP, lined up by the atoms' potentials in each slab's middle, and followed to the interface along any field there.", "check_against_measurements": {"summary": "The valence offsets were compared with published measurements on 103 pairs, whatever face was measured, and the conduction offsets on 40, many of them derived from measured gaps. They were 0.91 and 0.93 eV off (root mean square). Half of the valence offsets were within 0.38 eV, but 19 missed by over 1 eV, and the worst by 3.9 eV. Sorted afterwards, those with a face that is said to be made neutral by a partly filled plane, or with a warning of a field, did no better than predicting no change, and those with a gap of over 6 eV were about 1.2 eV off. The work and the dipole are unchecked. About a fifth of the library was added after this comparison: most of its magnets, ordered alloys and semimetals, every crystal of over 24 atoms, and those with Pr, Nd or a noble gas.", "properties": {"valence offset": {"bar": "missed, with a mean error in a change of 0.92 eV, against a bar of 0.35 and 1.76 for predicting no change", "least_change_taken_as_resolved": "0.95 eV"}, "conduction offset": {"bar": "missed, with a mean error in a change of 0.70 eV, against a bar of 0.35 and 1.42 for predicting no change", "least_change_taken_as_resolved": "0.95 eV"}}}, "known_limit": "Our DFT code often warns that a k-mesh, which is shifted off Γ, lacks the crystal's symmetry. For 107 bulk crystals with that warning, the HSE06 gaps were within 0.1 eV of VASP's. Its effect on the slabs is untested.", "warnings": ["Nothing tests how far the two crystals would react in time, or whether this interface could be grown. Other faces, endings or oxygen contents can give very different values."], "caution": "Some of these results are doubtful; see the notes after them.", "substrate": {"formula": "BAsO4", "space_group": "I-4", "lattice_lengths_A": [4.447, 4.447, 6.805], "face": "(100)", "cells_in_the_ending": 1, "outer_planes_before_relaxing": "O, O at 0.5 Å, BAs at 1.2 Å, O₂ at 2.1 Å (the cut goes through a plane of O₃, and leaves it partly filled, with O)", "on_the_relaxed_bare_face": "each element's outermost atom lies at a depth of 0.0 Å for O, 1.1 Å for As and 1.6 Å for B", "hse06_gap_eV": 6.74, "r2scan_rvv10_gap_without_spin_orbit_coupling_eV": 5.36, "spin_orbit_coupling_included": true, "bare_ionisation_energy_eV": 11.2, "bare_electron_affinity_eV": 4.46}, "film": {"formula": "Ge", "space_group": "Fd-3m", "lattice_lengths_A": [5.658, 5.658, 5.658], "face": "(110)", "cells_in_the_ending": 1, "outer_planes_before_relaxing": "Ge₂, Ge₂ at 2.0 Å", "note": "The lattice lengths are the unstrained crystal's, and the bare levels the strained film's.", "hse06_gap_eV": 0.67, "r2scan_rvv10_gap_without_spin_orbit_coupling_eV": 0.44, "spin_orbit_coupling_included": true, "bare_ionisation_energy_eV": 4.61, "bare_electron_affinity_eV": 3.94}, "fit": "4 cells of Ge(110) on 3 of BAsO₄(100), with [1-10] along [011], in 90.8 Å² and 258 atoms; the film is strained by +4.2% and −3.7% in the plane and +0.4% along its normal", "values": {"valence_offset_eV": 6.27, "conduction_offset_eV": 0.19, "work_of_separation_J_per_m2": 0.63, "shortest_distance_across_A": 1.9, "interface_dipole_eV": -0.33, "alignment": "staggered (type II), with the lower conduction edge in BAsO₄ and the higher valence edge in Ge"}, "standard_errors": {}, "definitions": {"valence_offset_eV": "The film's valence edge less the substrate's.", "conduction_offset_eV": "The film's conduction edge less the substrate's.", "work_of_separation_J_per_m2": "The energy to part the interface into two relaxed slabs, with the film still strained.", "shortest_distance_across_A": "The shortest distance between an atom of the substrate and one of the film.", "interface_dipole_eV": "How far joining raises the film's levels against the substrate's, from where a common vacuum level puts them."}, "search": ["the learned potential PET-MAD, with D3's dispersion, relaxed 32 placings, and has a work of separation of 0.61 J/m² for this one", "BAsO₄ ends, before relaxing and in one cell of its face, in O, O at 0.5 Å, BAs at 1.2 Å, O₂ at 2.1 Å (the cut goes through a plane of O₃, and leaves it partly filled, with O)", "Ge ends, before relaxing and in one cell of its face, in Ge₂, Ge₂ at 2.0 Å", "the far face of Ge, away from the interface, is capped with hydrogen, which the count of atoms includes"], "other_endings": [], "bonding": "shortest distance across 1.90 Å (Ge–O, the film's atom first); contacts within 1.17 times their covalent radii and 0.7 Å of both atoms' shortest: Ge–O 4.4 per nm² at 1.90–2.13 Å", "structure": {"cell_A": [[4.447, 6.805, 0.0], [-8.894, 6.805, 0.0], [0.0, 0.0, 57.6]], "symbols": "O O B As O O O O B As O O O O B As O O O O B As O O O O B As O O O O B As O O O O B As O O O O B As O O O O B As O O O O B As O O O O B As O O O O B As O O O O B As O O O O B As O O O O B As O O O O B As O O O O B As O O O O B As O O O O B As O O O O B As O O O O B As O O O O B As O O O O B As O O O O B As O O O O B As O O O O B As O O O O B As O O Ge Ge Ge Ge Ge Ge Ge Ge Ge Ge Ge Ge Ge Ge Ge Ge Ge Ge Ge Ge Ge Ge H H Ge Ge Ge Ge Ge Ge Ge Ge Ge Ge Ge Ge Ge Ge Ge Ge Ge Ge Ge Ge Ge Ge H H Ge Ge Ge Ge Ge Ge Ge Ge Ge Ge Ge Ge Ge Ge Ge Ge Ge Ge Ge Ge Ge Ge H H Ge Ge Ge Ge Ge Ge Ge Ge Ge Ge Ge Ge Ge Ge Ge Ge Ge Ge Ge Ge Ge Ge H H", "substrate_atoms": 162, "positions_from_the_learned_potential_A": [[-1.49, 10.86, 7.09], [-3.52, 12.74, 7.79], [-4.31, 6.54, 8.73], [-2.17, 11.75, 8.23], [-5.6, 6.2, 8.98], [-3.75, 7.59, 9.44], [-2.9, 11.06, 9.63], [-1.25, 9.41, 9.92], [-2.23, 10.25, 10.62], [-4.48, 8.53, 10.67], [-3.24, 9.44, 11.35], [-1.5, 11.01, 11.64], [-0.73, 7.6, 11.88], [-3.45, 12.81, 12.15], [-4.45, 6.8, 12.88], [-6.67, 5.1, 12.88], [-5.44, 6.01, 13.61], [-3.71, 7.6, 13.87], [-2.96, 11.01, 14.11], [-1.23, 9.41, 14.37], [-2.22, 10.21, 15.1], [-4.45, 8.51, 15.1], [-3.22, 9.41, 15.83], [-1.49, 11.01, 16.09], [-0.73, 7.6, 16.33], [-3.46, 12.81, 16.59], [-4.45, 6.8, 17.32], [-2.22, 11.91, 17.32], [-5.44, 6.01, 18.06], [-3.71, 7.6, 18.32], [-2.96, 11.01, 18.56], [-1.23, 9.41, 18.81], [-2.22, 10.21, 19.55], [-4.45, 8.51, 19.55], [-3.22, 9.41, 20.28], [-1.49, 11.01, 20.54], [-0.73, 7.6, 20.78], [-3.46, 12.81, 21.04], [-4.46, 6.81, 21.74], [-6.66, 5.12, 21.73], [-5.44, 6.02, 22.5], [-3.71, 7.64, 22.75], [-2.94, 11.05, 23.0], [-1.25, 9.4, 23.18], [-2.21, 10.22, 23.93], [-4.43, 8.61, 23.9], [-3.21, 9.45, 24.7], [-1.42, 10.96, 24.94], [-0.7, 7.66, 25.16], [-7.69, 6.08, 25.58], [-4.51, 6.68, 25.82], [-2.09, 11.77, 26.26], [-5.22, 5.94, 26.74], [-2.47, 10.88, 27.6], [-5.94, 10.86, 7.09], [0.92, 5.93, 7.79], [-4.31, 13.34, 8.73], [2.28, 4.95, 8.23], [3.29, 6.2, 8.98], [-8.19, 7.59, 9.44], [1.55, 4.26, 9.63], [-5.69, 9.41, 9.92], [2.21, 3.44, 10.62], [-0.03, 1.73, 10.67], [1.21, 2.64, 11.35], [-5.95, 11.01, 11.64], [-5.18, 7.6, 11.88], [0.99, 6.01, 12.15], [0.0, 0.0, 12.88], [2.22, 5.1, 12.88], [3.46, 6.01, 13.61], [-8.16, 7.6, 13.87], [1.49, 4.2, 14.11], [-5.68, 9.41, 14.37], [2.22, 3.4, 15.1], [0.0, 1.7, 15.1], [1.23, 2.6, 15.83], [-5.94, 11.01, 16.09], [-5.18, 7.6, 16.33], [0.99, 6.01, 16.59], [0.0, 0.0, 17.32], [2.22, 5.1, 17.32], [3.46, 6.01, 18.06], [-8.16, 7.6, 18.32], [1.49, 4.2, 18.56], [-5.68, 9.41, 18.81], [2.22, 3.4, 19.55], [0.0, 1.7, 19.55], [1.23, 2.6, 20.28], [-5.94, 11.01, 20.54], [-5.18, 7.6, 20.78], [0.99, 6.01, 21.04], [4.43, 6.79, 21.74], [2.22, 5.1, 21.75], [3.45, 6.0, 22.5], [-8.15, 7.58, 22.77], [1.46, 4.27, 23.05], [-5.7, 9.52, 23.29], [2.15, 3.46, 24.03], [0.01, 1.68, 23.96], [1.19, 2.6, 24.74], [-6.07, 11.01, 25.12], [-5.15, 7.68, 25.17], [1.23, 6.37, 25.7], [-4.51, 13.29, 25.92], [2.15, 5.07, 26.42], [3.64, 5.83, 26.89], [1.39, 4.35, 27.72], [-1.49, 4.06, 7.09], [-3.52, 5.93, 7.79], [0.14, 6.54, 8.73], [-2.17, 4.95, 8.23], [-1.15, 6.2, 8.98], [0.7, 7.59, 9.44], [-2.9, 4.26, 9.63], [-1.25, 2.6, 9.92], [-2.23, 3.44, 10.62], [-0.03, 8.53, 10.67], [-3.24, 2.64, 11.35], [-1.5, 4.21, 11.64], [-0.73, 0.8, 11.88], [-3.45, 6.01, 12.15], [0.0, 6.8, 12.88], [-2.22, 5.1, 12.88], [-0.99, 6.01, 13.61], [0.73, 7.6, 13.87], [-2.96, 4.2, 14.11], [-1.23, 2.6, 14.37], [-2.22, 3.4, 15.1], [-0.0, 8.51, 15.1], [-3.22, 2.6, 15.83], [-1.49, 4.2, 16.09], [-0.73, 0.8, 16.33], [-3.46, 6.01, 16.59], [0.0, 6.8, 17.32], [-2.22, 5.1, 17.32], [-0.99, 6.01, 18.06], [0.73, 7.6, 18.32], [-2.96, 4.2, 18.56], [-1.23, 2.6, 18.81], [-2.22, 3.4, 19.55], [0.0, 8.51, 19.55], [-3.22, 2.6, 20.28], [-1.49, 4.2, 20.54], [-0.73, 0.8, 20.78], [-3.46, 6.01, 21.04], [-0.01, 6.8, 21.73], [-2.21, 5.12, 21.74], [-0.99, 6.02, 22.5], [0.77, 7.6, 22.75], [-2.92, 4.24, 23.03], [-1.26, 2.58, 23.32], [-2.24, 3.42, 24.0], [0.03, 8.57, 23.88], [-3.26, 2.65, 24.73], [-1.52, 4.2, 25.06], [-0.64, 0.72, 25.25], [-3.22, 6.34, 25.5], [-0.09, 6.69, 25.89], [-2.24, 5.13, 26.27], [-0.87, 6.02, 26.81], [-2.96, 4.41, 27.58], [-2.31, 11.67, 49.27], [-4.55, 10.73, 49.27], [-5.64, 11.65, 47.29], [3.23, 7.35, 47.29], [-2.3, 11.65, 45.28], [-4.55, 10.76, 45.28], [-5.64, 11.65, 43.27], [-1.21, 10.76, 43.27], [-2.3, 11.65, 41.26], [-4.55, 10.76, 41.27], [-5.64, 11.65, 39.26], [3.23, 7.35, 39.26], [-2.3, 11.65, 37.25], [-4.55, 10.76, 37.25], [-5.64, 11.65, 35.24], [-1.21, 10.76, 35.24], [-2.23, 11.64, 33.18], [-4.49, 10.74, 33.28], [3.17, 4.85, 31.39], [3.11, 7.35, 31.18], [-2.64, 11.82, 29.39], [-4.57, 10.4, 29.73], [-1.52, 11.19, 50.51], [-5.34, 11.21, 50.5], [2.13, 8.27, 49.27], [-0.1, 7.33, 49.27], [-1.19, 8.25, 47.29], [-1.22, 10.76, 47.29], [2.15, 8.25, 45.28], [-0.1, 7.35, 45.28], [-1.19, 8.25, 43.27], [3.23, 7.35, 43.27], [2.15, 8.25, 41.26], [-0.1, 7.35, 41.27], [-1.19, 8.25, 39.26], [-1.21, 10.76, 39.26], [2.15, 8.25, 37.25], [-0.1, 7.35, 37.25], [-1.19, 8.25, 35.24], [3.23, 7.35, 35.24], [2.12, 8.26, 33.23], [-0.13, 7.36, 33.23], [-1.15, 8.27, 31.17], [-1.14, 10.77, 31.1], [-1.72, 1.39, 28.75], [0.52, 7.43, 29.54], [2.92, 7.79, 50.51], [-0.89, 7.81, 50.5], [-4.54, 8.27, 49.27], [-6.77, 7.33, 49.27], [-7.86, 8.25, 47.29], [1.01, 3.95, 47.29], [-4.52, 8.25, 45.28], [-6.77, 7.35, 45.28], [-7.86, 8.25, 43.27], [-3.44, 7.35, 43.27], [-4.52, 8.25, 41.26], [-6.77, 7.35, 41.27], [-7.86, 8.25, 39.26], [1.01, 3.95, 39.26], [-4.52, 8.25, 37.25], [-6.77, 7.35, 37.25], [-7.86, 8.25, 35.24], [-3.44, 7.35, 35.24], [-4.48, 8.23, 33.18], [-6.76, 7.34, 33.23], [-7.85, 8.13, 31.18], [1.01, 3.81, 31.33], [-4.54, 8.14, 28.85], [-7.06, 7.51, 28.93], [-3.75, 7.79, 50.51], [-7.56, 7.81, 50.5], [-0.09, 4.87, 49.27], [-2.32, 3.93, 49.27], [-3.41, 4.85, 47.29], [-3.44, 7.35, 47.29], [-0.07, 4.85, 45.28], [-2.33, 3.95, 45.28], [-3.41, 4.85, 43.27], [1.01, 3.95, 43.27], [-0.08, 4.85, 41.26], [-2.33, 3.95, 41.27], [-3.41, 4.85, 39.26], [-3.44, 7.35, 39.26], [-0.08, 4.85, 37.25], [-2.33, 3.95, 37.25], [-3.41, 4.85, 35.24], [1.01, 3.95, 35.24], [-0.12, 4.84, 33.25], [-2.37, 3.96, 33.2], [-3.34, 4.92, 31.12], [-3.48, 7.45, 31.02], [0.19, 4.97, 29.34], [-2.03, 3.84, 29.28], [0.7, 4.39, 50.51], [-3.11, 4.4, 50.5]], "relaxed_positions_A": [[-1.49, 10.86, 7.09], [-3.52, 12.74, 7.79], [-4.31, 6.54, 8.73], [-2.17, 11.75, 8.23], [-5.6, 6.2, 8.98], [-3.75, 7.59, 9.44], [-2.9, 11.06, 9.63], [-1.25, 9.41, 9.92], [-2.23, 10.25, 10.62], [-4.48, 8.53, 10.67], [-3.24, 9.44, 11.35], [-1.5, 11.01, 11.64], [-0.73, 7.6, 11.88], [-3.45, 12.81, 12.15], [-4.45, 6.8, 12.88], [-6.67, 5.1, 12.88], [-5.44, 6.01, 13.61], [-3.71, 7.6, 13.87], [-2.96, 11.01, 14.11], [-1.23, 9.41, 14.37], [-2.22, 10.21, 15.1], [-4.45, 8.51, 15.1], [-3.22, 9.41, 15.83], [-1.49, 11.01, 16.09], [-0.73, 7.6, 16.33], [-3.46, 12.81, 16.59], [-4.45, 6.8, 17.32], [-2.22, 11.91, 17.32], [-5.44, 6.01, 18.06], [-3.71, 7.6, 18.32], [-2.96, 11.01, 18.56], [-1.23, 9.41, 18.81], [-2.22, 10.21, 19.55], [-4.45, 8.51, 19.55], [-3.22, 9.41, 20.28], [-1.49, 11.01, 20.54], [-0.73, 7.6, 20.78], [-3.46, 12.81, 21.04], [-4.45, 6.8, 21.77], [-6.68, 5.1, 21.76], [-5.44, 6.0, 22.49], [-3.7, 7.57, 22.77], [-2.95, 11.02, 23.0], [-1.23, 9.42, 23.25], [-2.22, 10.22, 23.99], [-4.44, 8.53, 23.95], [-3.22, 9.41, 24.7], [-1.51, 10.99, 25.0], [-0.69, 7.63, 25.21], [-7.7, 6.17, 25.61], [-4.49, 6.66, 26.0], [-2.19, 11.8, 26.34], [-5.24, 5.87, 26.82], [-2.7, 10.91, 27.61], [-5.94, 10.86, 7.09], [0.92, 5.93, 7.79], [-4.31, 13.34, 8.73], [2.28, 4.95, 8.23], [3.29, 6.2, 8.98], [-8.19, 7.59, 9.44], [1.55, 4.26, 9.63], [-5.69, 9.41, 9.92], [2.21, 3.44, 10.62], [-0.03, 1.73, 10.67], [1.21, 2.64, 11.35], [-5.95, 11.01, 11.64], [-5.18, 7.6, 11.88], [0.99, 6.01, 12.15], [0.0, 0.0, 12.88], [2.22, 5.1, 12.88], [3.46, 6.01, 13.61], [-8.16, 7.6, 13.87], [1.49, 4.2, 14.11], [-5.68, 9.41, 14.37], [2.22, 3.4, 15.1], [0.0, 1.7, 15.1], [1.23, 2.6, 15.83], [-5.94, 11.01, 16.09], [-5.18, 7.6, 16.33], [0.99, 6.01, 16.59], [0.0, 0.0, 17.32], [2.22, 5.1, 17.32], [3.46, 6.01, 18.06], [-8.16, 7.6, 18.32], [1.49, 4.2, 18.56], [-5.68, 9.41, 18.81], [2.22, 3.4, 19.55], [0.0, 1.7, 19.55], [1.23, 2.6, 20.28], [-5.94, 11.01, 20.54], [-5.18, 7.6, 20.78], [0.99, 6.01, 21.04], [4.43, 6.79, 21.77], [2.21, 5.09, 21.77], [3.44, 5.99, 22.49], [-8.18, 7.59, 22.77], [1.46, 4.14, 22.94], [-5.7, 9.35, 23.21], [2.24, 3.42, 23.97], [0.02, 1.68, 24.02], [1.25, 2.59, 24.72], [-5.96, 11.04, 24.87], [-5.13, 7.62, 25.23], [1.28, 6.33, 25.6], [-4.57, 13.24, 25.92], [2.1, 4.8, 26.38], [3.6, 5.71, 26.78], [2.04, 4.51, 28.75], [-1.49, 4.06, 7.09], [-3.52, 5.93, 7.79], [0.14, 6.54, 8.73], [-2.17, 4.95, 8.23], [-1.15, 6.2, 8.98], [0.7, 7.59, 9.44], [-2.9, 4.26, 9.63], [-1.25, 2.6, 9.92], [-2.23, 3.44, 10.62], [-0.03, 8.53, 10.67], [-3.24, 2.64, 11.35], [-1.5, 4.21, 11.64], [-0.73, 0.8, 11.88], [-3.45, 6.01, 12.15], [0.0, 6.8, 12.88], [-2.22, 5.1, 12.88], [-0.99, 6.01, 13.61], [0.73, 7.6, 13.87], [-2.96, 4.2, 14.11], [-1.23, 2.6, 14.37], [-2.22, 3.4, 15.1], [0.0, 8.51, 15.1], [-3.22, 2.6, 15.83], [-1.49, 4.2, 16.09], [-0.73, 0.8, 16.33], [-3.46, 6.01, 16.59], [0.0, 6.8, 17.32], [-2.22, 5.1, 17.32], [-0.99, 6.01, 18.06], [0.73, 7.6, 18.32], [-2.96, 4.2, 18.56], [-1.23, 2.6, 18.81], [-2.22, 3.4, 19.55], [0.0, 8.51, 19.55], [-3.22, 2.6, 20.28], [-1.49, 4.2, 20.54], [-0.73, 0.8, 20.78], [-3.46, 6.01, 21.04], [0.0, 6.8, 21.76], [-2.22, 5.11, 21.77], [-0.99, 6.01, 22.49], [0.74, 7.62, 22.75], [-2.93, 4.21, 23.01], [-1.22, 2.61, 23.35], [-2.22, 3.44, 24.05], [0.03, 8.54, 23.96], [-3.24, 2.65, 24.74], [-1.55, 4.27, 25.04], [-0.67, 0.74, 25.26], [-3.18, 6.37, 25.72], [0.02, 6.62, 25.87], [-2.17, 5.11, 26.39], [-0.75, 5.96, 26.83], [-2.81, 4.27, 27.63], [-2.54, 11.62, 49.43], [-4.77, 10.68, 49.43], [-5.86, 11.6, 47.44], [3.01, 7.3, 47.45], [-2.52, 11.6, 45.44], [-4.77, 10.7, 45.44], [-5.86, 11.6, 43.43], [-1.44, 10.7, 43.43], [-2.52, 11.6, 41.42], [-4.77, 10.7, 41.42], [-5.86, 11.6, 39.41], [3.01, 7.3, 39.41], [-2.52, 11.6, 37.4], [-4.77, 10.7, 37.4], [-5.86, 11.6, 35.39], [-1.44, 10.7, 35.39], [-2.41, 11.58, 33.3], [-4.64, 10.63, 33.51], [3.01, 4.74, 31.7], [2.89, 7.23, 31.41], [-3.12, 11.86, 29.46], [-5.29, 10.57, 29.58], [-1.75, 11.14, 50.66], [-5.56, 11.15, 50.66], [1.91, 8.22, 49.43], [-0.32, 7.28, 49.43], [-1.41, 8.2, 47.44], [-1.44, 10.7, 47.45], [1.93, 8.2, 45.44], [-0.33, 7.3, 45.44], [-1.41, 8.2, 43.43], [3.01, 7.3, 43.43], [1.92, 8.2, 41.42], [-0.33, 7.3, 41.42], [-1.41, 8.2, 39.41], [-1.44, 10.7, 39.41], [1.92, 8.2, 37.4], [-0.33, 7.3, 37.4], [-1.41, 8.2, 35.39], [3.01, 7.3, 35.39], [1.89, 8.23, 33.4], [-0.36, 7.34, 33.37], [-1.39, 8.21, 31.28], [-1.47, 10.73, 31.11], [-1.78, 1.31, 28.93], [0.47, 7.43, 29.82], [2.7, 7.74, 50.66], [-1.11, 7.75, 50.66], [-4.76, 8.22, 49.43], [-6.99, 7.28, 49.43], [-8.08, 8.2, 47.44], [0.78, 3.9, 47.45], [-4.75, 8.2, 45.44], [-7.0, 7.3, 45.44], [-8.08, 8.2, 43.43], [-3.66, 7.3, 43.43], [-4.75, 8.2, 41.42], [-7.0, 7.3, 41.42], [-8.08, 8.2, 39.41], [0.79, 3.9, 39.41], [-4.75, 8.2, 37.4], [-7.0, 7.3, 37.4], [-8.08, 8.2, 35.39], [-3.66, 7.3, 35.39], [-4.7, 8.13, 33.31], [-7.0, 7.27, 33.37], [-8.08, 8.07, 31.31], [0.79, 3.75, 31.68], [-4.84, 8.16, 28.95], [-7.31, 7.53, 29.02], [-3.97, 7.74, 50.66], [-7.79, 7.75, 50.66], [-0.31, 4.81, 49.43], [-2.55, 3.88, 49.43], [-3.64, 4.79, 47.44], [-3.67, 7.3, 47.45], [-0.3, 4.79, 45.44], [-2.55, 3.9, 45.44], [-3.64, 4.8, 43.43], [0.79, 3.9, 43.43], [-0.3, 4.8, 41.42], [-2.55, 3.9, 41.42], [-3.64, 4.8, 39.41], [-3.66, 7.3, 39.41], [-0.3, 4.8, 37.4], [-2.55, 3.9, 37.4], [-3.64, 4.8, 35.39], [0.79, 3.9, 35.39], [-0.41, 4.83, 33.47], [-2.66, 3.94, 33.31], [-3.56, 4.88, 31.15], [-3.72, 7.41, 31.1], [0.4, 4.95, 29.61], [-1.88, 3.81, 29.49], [0.48, 4.34, 50.66], [-3.34, 4.35, 50.66]], "largest_force_eV_per_A": 0.222}, "notes_on_the_results": {"warnings": ["BAsO₄'s bare levels, and so the dipole, are those of its partly filled plane, and may be far from a real surface's. So may the line-up, where the crystals hardly bond.", "Alone, the slab of Ge has states deep in its gap, as a face that isn't fully reconstructed does. Its bare levels, the dipole and the work may therefore be far from a real surface's, and so may the line-up where the crystals hardly bond.", "The joined cell has rearranged, moving an atom of O in BAsO₄ by 1.4 Å, and another search could end elsewhere.", "The crystals have begun to react or mix, and the values include that. These atoms have lost at least half of their shortest bonds to their own crystal, and are bonded to the other: 1 O of BAsO₄ (from As to Ge)."]}, "run_times": ["structure search with the learned potential PET-MAD and D3 (258 atoms): 705 s on 16 vCPUs (Intel Xeon).", "r²SCAN+rVV10 potentials and edges of a bulk crystal in our DFT code, 2 runs (2 to 6 atoms): 3 to 5 s each on 16 vCPUs (AMD EPYC).", "HSE06 band edges of a bulk crystal in our DFT code, 2 runs (2 to 6 atoms): 4 to 12 s each on 16 vCPUs (AMD EPYC, Intel Xeon).", "r²SCAN+rVV10 relaxation of a slab in our DFT code, 3 runs (96 to 258 atoms): 145 to 2,724 s each on 16 vCPUs (AMD EPYC).", "r²SCAN+rVV10 single point of a slab in our DFT code (258 atoms): 229 s on 60 vCPUs (AMD EPYC).", "r²SCAN+rVV10 single point of a slab in our DFT code, 2 runs (96 to 162 atoms): 60 to 82 s each on 16 vCPUs (AMD EPYC)."]}